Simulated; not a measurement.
{"material": "P4₁2₁2 TeO₂(100) on I4/mmm La₂O₂Te(101)", "family": "junctions of semiconductors and insulators", "design": {"substrate": "La2O2Te", "film": "TeO2", "fit": 1}, "method": "One abrupt interface between two stoichiometric slabs in vacuum, at 0 K, with the film strained to the substrate. Indices are on the axes of each space group's standard setting. Each crystal was relaxed beforehand in r²SCAN+rVV10 in VASP. The learned potential PET-MAD ranked its faces and endings, and with D3 chose the arrangement, and but for magnetic metals and some other magnets set the film's thinning and inner displacements and each slab's far face, which DFT holds as they are. r²SCAN+rVV10 in our DFT code (PAW, 480 eV, dipole correction) relaxed up to 6 Å on each side of the interface, and the same atoms of each slab alone, for up to three pairs of endings. The values are those of the pair with the highest work of separation less the cost of its two cuts, which is the potential's less what the bare slabs gain in DFT. Band edges are those of the unstrained bulk crystals in HSE06, plus any spin–orbit shift from r²SCAN in VASP, lined up by the atoms' potentials in each slab's middle, and followed to the interface along any field there.", "check_against_measurements": {"summary": "The valence offsets were compared with published measurements on 103 pairs, whatever face was measured, and the conduction offsets on 40, many of them derived from measured gaps. They were 0.91 and 0.93 eV off (root mean square). Half of the valence offsets were within 0.38 eV, but 19 missed by over 1 eV, and the worst by 3.9 eV. Sorted afterwards, those with a face that is said to be made neutral by a partly filled plane, or with a warning of a field, did no better than predicting no change, and those with a gap of over 6 eV were about 1.2 eV off. The work and the dipole are unchecked. About a fifth of the library was added after this comparison: most of its magnets, ordered alloys and semimetals, every crystal of over 24 atoms, and those with Pr, Nd or a noble gas.", "properties": {"valence offset": {"bar": "missed, with a mean error in a change of 0.92 eV, against a bar of 0.35 and 1.76 for predicting no change", "least_change_taken_as_resolved": "0.95 eV"}, "conduction offset": {"bar": "missed, with a mean error in a change of 0.70 eV, against a bar of 0.35 and 1.42 for predicting no change", "least_change_taken_as_resolved": "0.95 eV"}}}, "known_limit": "Our DFT code often warns that a k-mesh, which is shifted off Γ, lacks the crystal's symmetry. For 107 bulk crystals with that warning, the HSE06 gaps were within 0.1 eV of VASP's. Its effect on the slabs is untested.", "warnings": ["Nothing tests how far the two crystals would react in time, or whether this interface could be grown. Other faces, endings or oxygen contents can give very different values."], "caution": "Some of these results are doubtful; see the notes after them.", "substrate": {"formula": "La2O2Te", "space_group": "I4/mmm", "lattice_lengths_A": [4.113, 4.113, 13.07], "face": "(101)", "cells_in_the_ending": 1, "outer_planes_before_relaxing": "La, O at 0.4 Å, Te at 1.3 Å, O at 2.3 Å", "on_the_relaxed_bare_face": "each element's outermost atom lies at a depth of 0.0 Å for La, 0.1 Å for O and 1.1 Å for Te", "hse06_gap_eV": 2.62, "r2scan_rvv10_gap_without_spin_orbit_coupling_eV": 2.46, "spin_orbit_coupling_included": true, "bare_ionisation_energy_eV": 2.98, "bare_electron_affinity_eV": 0.37}, "film": {"formula": "TeO2", "space_group": "P4_12_12", "lattice_lengths_A": [4.776, 4.776, 7.6], "face": "(100)", "cells_in_the_ending": 1, "outer_planes_before_relaxing": "Te, O at 0.5 Å, O₂ at 1.1 Å, O at 1.6 Å (the cut goes through a plane of Te₂, and leaves it partly filled, with Te)", "on_the_relaxed_bare_face": "each element's outermost atom lies at a depth of 0.0 Å for Te and 0.2 Å for O", "note": "The lattice lengths are the unstrained crystal's, and the bare levels the strained film's.", "hse06_gap_eV": 4.13, "r2scan_rvv10_gap_without_spin_orbit_coupling_eV": 3.46, "spin_orbit_coupling_included": true, "bare_ionisation_energy_eV": 6.65, "bare_electron_affinity_eV": 2.53}, "fit": "3 cells of TeO₂(100) on 4 of La₂O₂Te(101), with [01-1] along [13-1], in 112.7 Å² and 244 atoms; the film is strained by +3.7% and −0.1% in the plane and −1.4% along its normal", "values": {"valence_offset_eV": -2.47, "conduction_offset_eV": -0.96, "work_of_separation_J_per_m2": 0.92, "shortest_distance_across_A": 1.88, "interface_dipole_eV": 1.2, "alignment": "staggered (type II), with the lower conduction edge in TeO₂ and the higher valence edge in La₂O₂Te"}, "standard_errors": {}, "definitions": {"valence_offset_eV": "The film's valence edge less the substrate's.", "conduction_offset_eV": "The film's conduction edge less the substrate's.", "work_of_separation_J_per_m2": "The energy to part the interface into two relaxed slabs, with the film still strained.", "shortest_distance_across_A": "The shortest distance between an atom of the substrate and one of the film.", "interface_dipole_eV": "How far joining raises the film's levels against the substrate's, from where a common vacuum level puts them."}, "search": ["the learned potential PET-MAD, with D3's dispersion, relaxed 32 placings, and has a work of separation of 0.97 J/m² for this one", "La₂O₂Te ends, before relaxing and in one cell of its face, in La, O at 0.4 Å, Te at 1.3 Å, O at 2.3 Å", "TeO₂ ends, before relaxing and in one cell of its face, in Te, O at 0.5 Å, O₂ at 1.1 Å, O at 1.6 Å (the cut goes through a plane of Te₂, and leaves it partly filled, with Te)", "TeO₂ is chiral, and the search may have laid it in either hand"], "other_endings": [], "bonding": "shortest distance across 1.88 Å (Te–O, the film's atom first); contacts within 1.17 times their covalent radii and 0.7 Å of both atoms' shortest: Te–O 0.9 per nm² at 1.88 Å, O–La 7.1 per nm² at 2.40–2.70 Å, Te–Te 1.8 per nm² at 2.88–2.92 Å", "structure": {"cell_A": [[-6.17, 6.851, 0.0], [-10.283, -6.851, 0.0], [0.0, 0.0, 51.2]], "symbols": "La O Te O La La O Te O La La O Te O La La O Te O La La O Te O La La O Te O La La O Te O La La O Te O La La O Te O La La O Te O La La O Te O La La O Te O La La O Te O La La O Te O La La O Te O La La O Te O La La O Te O La La O Te O La La O Te O La La O Te O La Te O O O O Te Te O O O O Te Te O O O O Te Te O O O O Te Te O O O O Te Te O O O O Te Te O O O O Te Te O O O O Te Te O O O O Te Te O O O O Te Te O O O O Te Te O O O O Te Te O O O O Te Te O O O O Te Te O O O O Te Te O O O O Te Te O O O O Te Te O O O O Te Te O O O O Te Te O O O O Te Te O O O O Te Te O O O O Te Te O O O O Te Te O O O O Te", "substrate_atoms": 100, "positions_from_the_learned_potential_A": [[-12.34, 0.4, 6.56], [-10.28, 1.4, 6.7], [-6.17, -2.04, 7.62], [-12.34, 1.13, 8.66], [-10.28, 2.3, 8.91], [-4.11, -0.61, 10.3], [-10.28, 0.58, 10.6], [-6.17, -3.15, 11.57], [-4.11, -0.03, 12.55], [-10.28, 1.11, 12.91], [-4.11, -1.79, 14.15], [-6.17, -0.65, 14.51], [-12.34, 2.47, 15.49], [-4.11, -1.26, 16.47], [-6.17, -0.12, 16.83], [-10.28, 3.83, 18.08], [-6.17, -1.88, 18.44], [-12.34, 1.23, 19.42], [-4.16, -2.5, 20.38], [-6.15, -1.33, 20.72], [-10.31, 2.68, 22.13], [-6.22, -2.98, 22.45], [-12.39, 0.15, 23.26], [-10.18, 3.52, 24.3], [-5.85, -2.06, 24.66], [-8.23, 0.4, 6.56], [-6.17, 1.4, 6.7], [-8.23, 4.81, 7.62], [-8.23, 1.13, 8.66], [-6.17, 2.3, 8.91], [-6.17, 6.24, 10.3], [-6.17, 0.58, 10.6], [-8.23, 3.7, 11.57], [-6.17, 6.82, 12.55], [-6.17, 1.11, 12.91], [-6.17, 5.06, 14.15], [-2.06, -0.65, 14.51], [-8.23, 2.47, 15.49], [-6.17, 5.59, 16.47], [-2.06, -0.12, 16.83], [-6.17, 3.83, 18.08], [-8.23, 4.97, 18.44], [-8.23, 1.23, 19.42], [-6.17, 4.38, 20.34], [-2.07, -1.33, 20.71], [-6.17, 2.58, 21.94], [-8.23, 3.79, 22.23], [-8.26, 0.04, 23.24], [-6.31, 3.05, 24.13], [-8.09, 4.48, 24.47], [-4.11, 0.4, 6.56], [-2.06, 1.4, 6.7], [-14.39, -2.04, 7.62], [-4.11, 1.13, 8.66], [-12.34, -4.55, 8.91], [-12.34, -0.61, 10.3], [-2.06, 0.58, 10.6], [-4.11, 3.7, 11.57], [-12.34, -0.03, 12.55], [-2.06, 1.11, 12.91], [-12.34, -1.79, 14.15], [-14.4, -0.65, 14.51], [-4.11, 2.47, 15.49], [-12.34, -1.26, 16.47], [-14.4, -0.12, 16.83], [-12.34, -3.02, 18.08], [-14.4, -1.88, 18.44], [-4.11, 1.23, 19.42], [-12.3, -2.49, 20.38], [-14.39, -1.37, 20.78], [-12.32, -4.2, 22.07], [-4.12, 3.72, 22.3], [-4.04, 0.17, 23.3], [-12.27, -3.48, 24.26], [-4.21, 3.92, 24.77], [-10.28, -6.45, 6.56], [-8.23, -5.45, 6.7], [-10.28, -2.04, 7.62], [-10.28, -5.72, 8.66], [-8.23, -4.55, 8.91], [-8.23, -0.61, 10.3], [-14.4, 0.58, 10.6], [-10.28, -3.15, 11.57], [-8.23, -0.03, 12.55], [-14.4, 1.11, 12.91], [-8.23, -1.79, 14.15], [-10.28, -0.65, 14.51], [-10.28, -4.38, 15.49], [-8.23, -1.26, 16.47], [-10.28, -0.12, 16.83], [-8.23, -3.02, 18.08], [-10.28, -1.88, 18.44], [-10.28, -5.62, 19.42], [-8.22, -2.51, 20.42], [-10.3, -1.32, 20.74], [-8.21, -4.12, 22.15], [-10.2, -2.96, 22.47], [-10.32, -6.72, 23.09], [-8.19, -3.22, 24.94], [-10.63, -2.15, 24.66], [-12.82, -1.8, 44.64], [-2.45, 1.65, 44.5], [-10.07, -4.46, 43.79], [-14.2, -0.78, 43.89], [-12.54, -2.87, 43.08], [-11.55, -4.6, 42.76], [-14.3, 0.89, 42.45], [-15.96, 0.18, 41.93], [-10.77, -3.29, 41.3], [-13.06, -0.07, 41.36], [-8.2, -4.67, 40.81], [-9.21, -3.15, 40.26], [-12.89, -1.73, 40.06], [-2.29, 1.27, 39.57], [-10.15, -4.49, 38.93], [-14.11, -0.89, 38.88], [-12.7, -3.08, 38.41], [-11.72, -4.61, 37.9], [-14.16, 0.87, 37.65], [-15.87, 0.14, 37.19], [-10.74, -3.24, 36.58], [-12.93, -0.0, 36.53], [-8.19, -4.66, 36.06], [-9.17, -3.12, 35.55], [-12.88, -1.76, 35.3], [-2.27, 1.26, 34.83], [-10.15, -4.49, 34.22], [-14.11, -0.89, 34.17], [-12.7, -3.08, 33.7], [-11.72, -4.61, 33.19], [-14.16, 0.87, 32.94], [-15.87, 0.14, 32.48], [-10.74, -3.24, 31.88], [-12.93, -0.0, 31.82], [-8.18, -4.67, 31.31], [-9.15, -3.12, 30.86], [-12.77, -1.73, 30.69], [-2.26, 1.25, 30.05], [-10.09, -4.5, 29.42], [-14.0, -0.92, 29.5], [-12.55, -3.01, 28.97], [-11.71, -4.59, 28.51], [-13.93, -0.09, 27.63], [-15.86, -0.24, 27.96], [-10.29, -3.61, 26.7], [-13.47, -1.57, 26.64], [-14.88, 0.91, 25.95], [-8.41, -3.87, 26.72], [-3.91, 0.49, 44.64], [-9.99, 3.93, 44.5], [-7.32, 4.68, 43.79], [-5.29, 1.5, 43.89], [-3.63, -0.58, 43.08], [-8.81, 4.53, 42.76], [-5.38, 3.18, 42.45], [-7.05, 2.46, 41.93], [-1.86, -1.0, 41.3], [-4.15, 2.21, 41.36], [-5.46, 4.47, 40.81], [-6.47, 5.98, 40.26], [-3.98, 0.55, 40.06], [-9.83, 3.55, 39.57], [-7.41, 4.65, 38.93], [-5.2, 1.39, 38.88], [-3.79, -0.8, 38.41], [-8.98, 4.52, 37.9], [-5.25, 3.15, 37.65], [-6.96, 2.42, 37.19], [-1.83, -0.95, 36.58], [-4.02, 2.28, 36.53], [-5.44, 4.48, 36.06], [-6.43, 6.01, 35.55], [-3.97, 0.52, 35.3], [-9.81, 3.54, 34.83], [-7.41, 4.65, 34.22], [-5.2, 1.39, 34.17], [-3.79, -0.8, 33.7], [-8.98, 4.52, 33.19], [-5.25, 3.15, 32.94], [-6.96, 2.42, 32.48], [-1.83, -0.95, 31.88], [-4.02, 2.28, 31.82], [-5.5, 4.41, 31.26], [-6.44, 6.0, 30.81], [-3.97, 0.55, 30.57], [-9.79, 3.6, 30.11], [-7.46, 4.79, 29.35], [-5.16, 1.53, 29.4], [-3.91, -0.72, 28.94], [-9.0, 4.68, 28.27], [-5.38, 3.08, 28.15], [-7.1, 2.42, 27.62], [-2.14, -1.06, 26.8], [-4.36, 2.43, 26.77], [-5.98, 5.15, 25.79], [-0.32, 0.06, 26.16], [-11.45, 2.77, 44.64], [-11.37, -0.64, 44.5], [-8.69, 0.11, 43.79], [-6.66, -3.07, 43.89], [-11.17, 1.7, 43.08], [-10.18, -0.03, 42.76], [-6.75, -1.39, 42.45], [-8.42, -2.1, 41.93], [-9.4, 1.28, 41.3], [-5.52, -2.36, 41.36], [-6.83, -0.1, 40.81], [-7.84, 1.42, 40.26], [-11.52, 2.83, 40.06], [-11.2, -1.02, 39.57], [-8.78, 0.08, 38.93], [-6.57, -3.18, 38.88], [-11.33, 1.49, 38.41], [-10.35, -0.05, 37.9], [-6.62, -1.41, 37.65], [-8.33, -2.14, 37.19], [-9.37, 1.33, 36.58], [-5.39, -2.29, 36.53], [-6.82, -0.09, 36.06], [-7.8, 1.44, 35.55], [-11.51, 2.81, 35.3], [-11.18, -1.03, 34.83], [-8.78, 0.08, 34.22], [-6.57, -3.18, 34.17], [-11.33, 1.49, 33.7], [-10.35, -0.05, 33.19], [-6.62, -1.41, 32.94], [-8.33, -2.14, 32.48], [-9.37, 1.33, 31.88], [-5.39, -2.29, 31.82], [-6.8, -0.08, 31.28], [-7.81, 1.47, 30.84], [-11.45, 2.86, 30.52], [-11.11, -0.96, 30.2], [-8.71, 0.1, 29.41], [-6.55, -3.03, 29.44], [-11.17, 1.58, 28.83], [-10.3, -0.03, 28.42], [-6.54, -1.4, 28.19], [-8.29, -2.0, 27.57], [-9.39, 0.71, 26.71], [-5.54, -2.43, 27.0], [-6.62, -0.12, 26.31], [-7.77, 1.31, 25.9]], "relaxed_positions_A": [[-12.34, 0.4, 6.56], [-10.28, 1.4, 6.7], [-6.17, -2.04, 7.62], [-12.34, 1.13, 8.66], [-10.28, 2.3, 8.91], [-4.11, -0.61, 10.3], [-10.28, 0.58, 10.6], [-6.17, -3.15, 11.57], [-4.11, -0.03, 12.55], [-10.28, 1.11, 12.91], [-4.11, -1.79, 14.15], [-6.17, -0.65, 14.51], [-12.34, 2.47, 15.49], [-4.11, -1.26, 16.47], [-6.17, -0.12, 16.83], [-10.28, 3.83, 18.08], [-6.17, -1.88, 18.44], [-12.34, 1.23, 19.42], [-4.16, -2.51, 20.4], [-6.14, -1.32, 20.72], [-10.32, 2.68, 22.16], [-6.23, -2.98, 22.49], [-12.38, 0.12, 23.23], [-10.17, 3.51, 24.34], [-5.84, -2.06, 24.68], [-8.23, 0.4, 6.56], [-6.17, 1.4, 6.7], [-8.23, 4.81, 7.62], [-8.23, 1.13, 8.66], [-6.17, 2.3, 8.91], [-6.17, 6.24, 10.3], [-6.17, 0.58, 10.6], [-8.23, 3.7, 11.57], [-6.17, 6.82, 12.55], [-6.17, 1.11, 12.91], [-6.17, 5.06, 14.15], [-2.06, -0.65, 14.51], [-8.23, 2.47, 15.49], [-6.17, 5.59, 16.47], [-2.06, -0.12, 16.83], [-6.17, 3.83, 18.08], [-8.23, 4.97, 18.44], [-8.23, 1.23, 19.42], [-6.16, 4.37, 20.38], [-2.07, -1.34, 20.71], [-6.18, 2.56, 21.97], [-8.22, 3.77, 22.27], [-8.26, 0.06, 23.28], [-6.35, 2.91, 24.26], [-8.09, 4.48, 24.51], [-4.11, 0.4, 6.56], [-2.06, 1.4, 6.7], [-14.39, -2.04, 7.62], [-4.11, 1.13, 8.66], [-12.34, -4.55, 8.91], [-12.34, -0.61, 10.3], [-2.06, 0.58, 10.6], [-4.11, 3.7, 11.57], [-12.34, -0.03, 12.55], [-2.06, 1.11, 12.91], [-12.34, -1.79, 14.15], [-14.4, -0.65, 14.51], [-4.11, 2.47, 15.49], [-12.34, -1.26, 16.47], [-14.4, -0.12, 16.83], [-12.34, -3.02, 18.08], [-14.4, -1.88, 18.44], [-4.11, 1.23, 19.42], [-12.31, -2.5, 20.41], [-14.39, -1.38, 20.79], [-12.32, -4.19, 22.09], [-4.15, 3.71, 22.39], [-4.01, 0.13, 23.25], [-12.25, -3.54, 24.32], [-4.2, 3.75, 24.86], [-10.28, -6.45, 6.56], [-8.23, -5.45, 6.7], [-10.28, -2.04, 7.62], [-10.28, -5.72, 8.66], [-8.23, -4.55, 8.91], [-8.23, -0.61, 10.3], [-14.4, 0.58, 10.6], [-10.28, -3.15, 11.57], [-8.23, -0.03, 12.55], [-14.4, 1.11, 12.91], [-8.23, -1.79, 14.15], [-10.28, -0.65, 14.51], [-10.28, -4.38, 15.49], [-8.23, -1.26, 16.47], [-10.28, -0.12, 16.83], [-8.23, -3.02, 18.08], [-10.28, -1.88, 18.44], [-10.28, -5.62, 19.42], [-8.22, -2.49, 20.43], [-10.31, -1.3, 20.73], [-8.19, -4.13, 22.08], [-10.18, -2.95, 22.52], [-10.31, -6.66, 23.06], [-8.17, -3.14, 25.08], [-10.63, -2.17, 24.68], [-12.84, -1.84, 44.65], [-2.47, 1.6, 44.51], [-10.09, -4.5, 43.8], [-14.22, -0.82, 43.91], [-12.56, -2.91, 43.09], [-11.57, -4.64, 42.77], [-14.31, 0.85, 42.46], [-15.98, 0.14, 41.94], [-10.79, -3.33, 41.31], [-13.08, -0.12, 41.38], [-8.22, -4.71, 40.82], [-9.23, -3.19, 40.28], [-12.91, -1.78, 40.07], [-2.31, 1.23, 39.58], [-10.17, -4.53, 38.95], [-14.13, -0.94, 38.89], [-12.72, -3.12, 38.42], [-11.74, -4.66, 37.91], [-14.18, 0.83, 37.66], [-15.89, 0.1, 37.2], [-10.76, -3.28, 36.6], [-12.95, -0.04, 36.55], [-8.21, -4.7, 36.07], [-9.19, -3.17, 35.57], [-12.9, -1.8, 35.31], [-2.29, 1.21, 34.84], [-10.17, -4.53, 34.24], [-14.13, -0.94, 34.19], [-12.72, -3.12, 33.72], [-11.74, -4.66, 33.2], [-14.18, 0.83, 32.96], [-15.89, 0.1, 32.49], [-10.76, -3.28, 31.89], [-12.95, -0.04, 31.84], [-8.19, -4.7, 31.36], [-9.17, -3.18, 30.87], [-12.73, -1.77, 30.69], [-2.28, 1.23, 30.03], [-10.08, -4.56, 29.47], [-13.95, -0.97, 29.5], [-12.45, -3.03, 28.99], [-11.66, -4.62, 28.49], [-13.85, -0.15, 27.65], [-15.75, -0.22, 27.87], [-10.25, -3.63, 26.8], [-13.42, -1.61, 26.63], [-14.78, 0.96, 25.87], [-8.38, -3.83, 26.81], [-3.93, 0.44, 44.65], [-10.01, 3.89, 44.51], [-7.34, 4.63, 43.8], [-5.31, 1.46, 43.91], [-3.65, -0.63, 43.09], [-8.83, 4.49, 42.77], [-5.4, 3.13, 42.46], [-7.07, 2.42, 41.94], [-1.88, -1.04, 41.31], [-4.17, 2.17, 41.38], [-5.48, 4.43, 40.82], [-6.49, 5.94, 40.28], [-4.0, 0.51, 40.07], [-9.85, 3.51, 39.58], [-7.43, 4.6, 38.95], [-5.22, 1.35, 38.89], [-3.81, -0.84, 38.42], [-9.0, 4.48, 37.91], [-5.27, 3.11, 37.66], [-6.98, 2.38, 37.2], [-1.85, -1.0, 36.6], [-4.04, 2.24, 36.55], [-5.46, 4.43, 36.07], [-6.45, 5.97, 35.57], [-3.99, 0.48, 35.31], [-9.83, 3.5, 34.84], [-7.43, 4.6, 34.24], [-5.22, 1.35, 34.19], [-3.81, -0.84, 33.72], [-9.0, 4.48, 33.2], [-5.27, 3.11, 32.96], [-6.98, 2.38, 32.49], [-1.85, -1.0, 31.89], [-4.04, 2.24, 31.84], [-5.53, 4.38, 31.29], [-6.48, 5.95, 30.8], [-3.95, 0.48, 30.53], [-9.79, 3.53, 30.23], [-7.47, 4.84, 29.34], [-5.21, 1.46, 29.46], [-3.91, -0.78, 28.94], [-9.0, 4.61, 28.24], [-5.39, 3.03, 28.25], [-7.08, 2.46, 27.67], [-2.26, -1.26, 26.75], [-4.32, 2.39, 26.91], [-5.93, 5.19, 25.72], [-0.12, 0.15, 25.97], [-11.47, 2.73, 44.65], [-11.39, -0.68, 44.51], [-8.71, 0.07, 43.8], [-6.68, -3.11, 43.91], [-11.19, 1.66, 43.09], [-10.2, -0.08, 42.77], [-6.77, -1.44, 42.46], [-8.44, -2.15, 41.94], [-9.42, 1.24, 41.31], [-5.54, -2.4, 41.38], [-6.85, -0.14, 40.82], [-7.86, 1.37, 40.28], [-11.54, 2.79, 40.07], [-11.22, -1.06, 39.58], [-8.8, 0.04, 38.95], [-6.59, -3.22, 38.89], [-11.35, 1.45, 38.42], [-10.37, -0.09, 37.91], [-6.64, -1.46, 37.66], [-8.35, -2.19, 37.2], [-9.39, 1.29, 36.6], [-5.41, -2.33, 36.55], [-6.84, -0.13, 36.07], [-7.82, 1.4, 35.57], [-11.53, 2.76, 35.31], [-11.2, -1.07, 34.84], [-8.8, 0.04, 34.24], [-6.59, -3.22, 34.19], [-11.35, 1.45, 33.72], [-10.37, -0.09, 33.2], [-6.64, -1.46, 32.96], [-8.35, -2.19, 32.49], [-9.39, 1.29, 31.89], [-5.41, -2.33, 31.84], [-6.83, -0.12, 31.33], [-7.84, 1.42, 30.85], [-11.45, 2.81, 30.54], [-11.09, -0.98, 30.25], [-8.71, 0.09, 29.42], [-6.53, -3.04, 29.46], [-11.14, 1.58, 28.83], [-10.28, -0.04, 28.42], [-6.52, -1.4, 28.23], [-8.28, -2.01, 27.67], [-9.42, 0.62, 26.72], [-5.57, -2.43, 27.03], [-6.66, -0.1, 26.35], [-7.82, 1.29, 25.85]], "largest_force_eV_per_A": 0.059}, "notes_on_the_results": {"warnings": ["TeO₂'s bare levels, and so the dipole, are those of its partly filled plane, and may be far from a real surface's. So may the line-up, where the crystals hardly bond.", "The joined cell has rearranged, moving an atom of O in TeO₂ by 1.7 Å, and another search could end elsewhere.", "The crystals have begun to react or mix, and the values include that. These atoms have lost at least half of their shortest bonds to their own crystal, and are bonded to the other: 2 O of TeO₂ (from Te to La)."]}, "run_times": ["structure search with the learned potential PET-MAD and D3 (244 atoms): 857 s on 16 vCPUs (AMD EPYC).", "r²SCAN+rVV10 potentials and edges of a bulk crystal in our DFT code, 2 runs (5 to 12 atoms): 5 to 6 s each on 16 vCPUs (AMD EPYC).", "HSE06 band edges of a bulk crystal in our DFT code, 2 runs (5 to 12 atoms): 10 to 17 s each on 16 vCPUs (AMD EPYC, Intel Xeon).", "r²SCAN+rVV10 relaxation of a slab in our DFT code, 3 runs (100 to 244 atoms): 57 to 1,857 s each on 16 vCPUs (AMD EPYC, Intel Xeon).", "r²SCAN+rVV10 single point of a slab in our DFT code, 3 runs (100 to 244 atoms): 22 to 463 s each on 16 vCPUs (AMD EPYC, Intel Xeon)."]}